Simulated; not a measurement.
{"material": "F-43m LiAlGe(100) on I4₁/amd BaCu₂O₂(001)", "family": "junctions of semiconductors and insulators", "design": {"substrate": "BaCu2O2", "film": "LiAlGe", "fit": 1}, "method": "One abrupt interface between two stoichiometric slabs in vacuum, at 0 K, with the film strained to the substrate. Indices are on the axes of each space group's standard setting. Each crystal was relaxed beforehand in r²SCAN+rVV10 in VASP. The learned potential PET-MAD ranked its faces and endings, and with D3 chose the arrangement, and but for magnetic metals and some other magnets set the film's thinning and inner displacements and each slab's far face, which DFT holds as they are. r²SCAN+rVV10 in our DFT code (PAW, 480 eV, dipole correction) relaxed up to 6 Å on each side of the interface, and the same atoms of each slab alone, for up to three pairs of endings. The values are those of the pair with the highest work of separation less the cost of its two cuts, which is the potential's less what the bare slabs gain in DFT. Band edges are those of the unstrained bulk crystals in HSE06, plus any spin–orbit shift from r²SCAN in VASP, lined up by the atoms' potentials in each slab's middle, and followed to the interface along any field there.", "check_against_measurements": {"summary": "The valence offsets were compared with published measurements on 103 pairs, whatever face was measured, and the conduction offsets on 40, many of them derived from measured gaps. They were 0.91 and 0.93 eV off (root mean square). Half of the valence offsets were within 0.38 eV, but 19 missed by over 1 eV, and the worst by 3.9 eV. Sorted afterwards, those with a face that is said to be made neutral by a partly filled plane, or with a warning of a field, did no better than predicting no change, and those with a gap of over 6 eV were about 1.2 eV off. The work and the dipole are unchecked. About a fifth of the library was added after this comparison: most of its magnets, ordered alloys and semimetals, every crystal of over 24 atoms, and those with Pr, Nd or a noble gas.", "properties": {"valence offset": {"bar": "missed, with a mean error in a change of 0.92 eV, against a bar of 0.35 and 1.76 for predicting no change", "least_change_taken_as_resolved": "0.95 eV"}, "conduction offset": {"bar": "missed, with a mean error in a change of 0.70 eV, against a bar of 0.35 and 1.42 for predicting no change", "least_change_taken_as_resolved": "0.95 eV"}}}, "known_limit": "Our DFT code often warns that a k-mesh, which is shifted off Γ, lacks the crystal's symmetry. For 107 bulk crystals with that warning, the HSE06 gaps were within 0.1 eV of VASP's. Its effect on the slabs is untested.", "warnings": ["Nothing tests how far the two crystals would react in time, or whether this interface could be grown. Other faces, endings or oxygen contents can give very different values."], "caution": "Some of these results are doubtful; see the notes after them.", "substrate": {"formula": "BaCu2O2", "space_group": "I4_1/amd", "lattice_lengths_A": [5.693, 5.693, 10.027], "face": "(001)", "cells_in_the_ending": 1, "outer_planes_before_relaxing": "Cu, BaO₂ at 1.3 Å, Cu₂ at 2.5 Å (the cut goes through a plane of Cu₂, and leaves it partly filled, with Cu)", "on_the_relaxed_bare_face": "each element's outermost atom lies at a depth of 0.0 Å for Ba, 0.0 Å for O and 0.0 Å for Cu", "hse06_gap_eV": 2.58, "r2scan_rvv10_gap_without_spin_orbit_coupling_eV": 1.58, "spin_orbit_coupling_included": true, "bare_ionisation_energy_eV": 4.2, "bare_electron_affinity_eV": 1.62}, "film": {"formula": "LiAlGe", "space_group": "F-43m", "lattice_lengths_A": [5.951, 5.951, 5.951], "face": "(100)", "cells_in_the_ending": 4, "outer_planes_before_relaxing": "Li₂Al₂, Ge₄ at 1.5 Å, Li₄Al₄ at 3.0 Å", "on_the_relaxed_bare_face": "each element's outermost atom lies at a depth of 0.0 Å for Al, 0.2 Å for Li and 0.9 Å for Ge", "note": "The lattice lengths are the unstrained crystal's, and the bare levels the strained film's.", "hse06_gap_eV": 0.32, "r2scan_rvv10_gap_without_spin_orbit_coupling_eV": 0.25, "spin_orbit_coupling_included": true, "bare_ionisation_energy_eV": 3.8, "bare_electron_affinity_eV": 3.47}, "fit": "4 cells of LiAlGe(100) on 2 of BaCu₂O₂(001), with [011] along [110], in 64.8 Å² and 176 atoms; the film is strained by −4.3% and −4.3% in the plane and +2.1% along its normal", "values": {"valence_offset_eV": 2.64, "conduction_offset_eV": 0.38, "work_of_separation_J_per_m2": 1.88, "shortest_distance_across_A": 1.77, "interface_dipole_eV": 2.23, "alignment": "a broken gap (type III), with the lower conduction edge in BaCu₂O₂ and the higher valence edge in LiAlGe"}, "standard_errors": {"valence_offset_eV": 0.2, "conduction_offset_eV": 0.2, "interface_dipole_eV": 0.2}, "definitions": {"valence_offset_eV": "The film's valence edge less the substrate's.", "conduction_offset_eV": "The film's conduction edge less the substrate's.", "work_of_separation_J_per_m2": "The energy to part the interface into two relaxed slabs, with the film still strained.", "shortest_distance_across_A": "The shortest distance between an atom of the substrate and one of the film.", "interface_dipole_eV": "How far joining raises the film's levels against the substrate's, from where a common vacuum level puts them.", "standard_errors": "Rough allowances for tied endings, a field in a slab, charge in r²SCAN's bands or a semimetal's gap on the k-mesh. They aren't statistical, and leave out the method's own error."}, "search": ["the learned potential PET-MAD, with D3's dispersion, relaxed 32 placings, and has a work of separation of 2.08 J/m² for this one", "BaCu₂O₂ ends, before relaxing and in one cell of its face, in Cu, BaO₂ at 1.3 Å, Cu₂ at 2.5 Å (the cut goes through a plane of Cu₂, and leaves it partly filled, with Cu)", "LiAlGe(100) is made neutral by a partly filled outer plane, and ends, before relaxing and in 4 cells of its face, in Li₂Al₂, Ge₄ at 1.5 Å, Li₄Al₄ at 3.0 Å"], "other_endings": [], "bonding": "shortest distance across 1.77 Å (Al–O, the film's atom first); contacts within 1.17 times their covalent radii and 0.7 Å of both atoms' shortest: Al–O 3.1 per nm² at 1.77–1.81 Å, Li–O 3.1 per nm² at 1.87–1.96 Å, Ge–Cu 3.1 per nm² at 2.34 Å, Li–Cu 1.5 per nm² at 2.50 Å, Ge–Ba 3.1 per nm² at 3.12–3.14 Å", "structure": {"cell_A": [[5.693, 5.693, 0.0], [-5.693, 5.693, 0.0], [0.0, 0.0, 57.6]], "symbols": "Cu O Ba O Cu Cu O Ba O Cu Cu O Ba O Cu Cu O Ba O Cu Cu O Ba O Cu Cu O Ba O Cu Cu O Ba O Cu Cu O Ba O Cu Cu O Ba O Cu Cu O Ba O Cu Cu O Ba O Cu Cu O Ba O Cu Cu O Ba O Cu Cu O Ba O Cu Cu O Ba O Cu Cu O Ba O Cu Li Al Li Al Ge Ge Ge Ge Li Al Li Al Li Al Li Al Ge Ge Ge Ge Li Al Li Al Li Al Li Al Ge Ge Ge Ge Li Al Li Al Li Al Li Al Ge Ge Ge Ge Li Al Li Al Li Al Li Al Ge Ge Ge Ge Li Al Li Al Li Al Li Al Ge Ge Ge Ge Li Al Li Al Li Al Li Al Ge Ge Ge Ge Li Al Li Al Li Al Li Al Ge Ge Ge Ge Li Al Li Al", "substrate_atoms": 80, "positions_from_the_learned_potential_A": [[-0.01, 1.82, 6.86], [5.66, 5.71, 6.83], [-2.85, 5.62, 6.79], [2.84, 2.89, 7.21], [-1.5, 8.59, 8.41], [1.48, 2.89, 8.4], [-0.01, 2.95, 9.47], [-0.01, 0.01, 9.43], [2.84, 5.7, 9.51], [2.84, 4.25, 10.66], [-2.85, 7.14, 10.67], [2.85, 2.85, 11.87], [0.0, 2.85, 11.97], [5.69, 5.69, 12.08], [-4.27, 5.69, 13.23], [-1.42, 5.69, 13.23], [-2.85, 5.69, 14.38], [2.85, 2.85, 14.48], [-0.0, 8.54, 14.58], [0.0, 1.42, 15.73], [-0.0, 4.27, 15.73], [0.0, 0.0, 16.88], [-2.85, 5.69, 16.99], [2.85, 2.85, 17.09], [-1.42, 8.54, 18.24], [1.42, 2.85, 18.24], [0.0, 2.85, 19.39], [0.0, 0.0, 19.49], [2.85, 5.69, 19.6], [2.84, 4.27, 20.74], [-2.85, 7.13, 20.7], [2.84, 2.84, 21.87], [-0.06, 2.84, 21.96], [-5.56, 5.66, 22.17], [-4.23, 5.59, 23.41], [-1.38, 5.7, 23.42], [-2.81, 5.66, 24.62], [2.51, 2.85, 24.41], [0.14, 8.42, 24.72], [0.05, 4.97, 25.34], [-0.01, 7.51, 6.86], [-0.04, 5.71, 6.83], [2.85, 5.62, 6.79], [-2.85, 2.89, 7.21], [-1.5, 2.9, 8.41], [1.48, 8.59, 8.4], [-0.01, 8.65, 9.47], [-0.01, 5.7, 9.43], [-2.85, 5.7, 9.51], [-2.85, 4.25, 10.66], [2.85, 7.14, 10.67], [-2.85, 2.85, 11.87], [0.0, 8.54, 11.97], [-0.0, 5.69, 12.08], [1.42, 5.69, 13.23], [4.27, 5.69, 13.23], [2.85, 5.69, 14.38], [2.85, 8.54, 14.48], [-0.0, 2.85, 14.58], [0.0, 7.12, 15.73], [-0.0, 9.96, 15.73], [0.0, 5.69, 16.88], [2.85, 5.69, 16.99], [2.85, 8.54, 17.09], [-1.42, 2.85, 18.24], [1.42, 8.54, 18.24], [0.0, 8.54, 19.39], [0.0, 5.69, 19.49], [-2.85, 5.69, 19.6], [-2.86, 4.26, 20.71], [2.83, 7.12, 20.72], [2.81, 8.55, 21.87], [-0.05, 8.51, 22.01], [-0.05, 5.73, 22.16], [1.46, 5.64, 23.21], [4.4, 5.57, 23.3], [2.92, 5.55, 24.36], [2.91, 8.21, 24.39], [-0.04, 3.21, 24.54], [0.22, 10.16, 25.54], [2.12, 7.35, 50.8], [0.69, 5.93, 48.95], [-0.72, 4.5, 50.81], [-2.15, 3.09, 48.94], [0.85, 8.62, 48.87], [-1.99, 5.77, 48.87], [3.38, 6.08, 48.88], [0.53, 3.24, 48.88], [-0.74, 1.66, 47.14], [-0.74, 10.2, 47.38], [2.11, 4.51, 47.14], [-3.58, 7.35, 47.38], [-3.58, 4.5, 47.13], [2.11, 7.34, 46.99], [-0.73, 7.35, 47.13], [-0.73, 4.5, 46.99], [-2.16, 3.08, 45.52], [0.69, 5.92, 45.52], [-5.01, 5.92, 45.7], [-2.16, 8.77, 45.7], [-3.59, 7.35, 44.09], [-3.59, 4.5, 44.09], [-0.74, 10.19, 44.09], [-0.74, 7.35, 44.09], [-0.74, 4.5, 44.09], [-0.74, 1.65, 44.09], [2.11, 7.35, 44.09], [2.11, 4.5, 44.09], [0.68, 3.08, 42.57], [3.53, 5.92, 42.57], [-2.16, 5.92, 42.57], [0.68, 8.77, 42.57], [-0.74, 7.35, 41.06], [-0.74, 4.5, 41.06], [-3.59, 4.5, 41.06], [2.11, 7.35, 41.06], [2.11, 4.5, 41.06], [-3.59, 7.35, 41.06], [-0.74, 1.65, 41.06], [-0.74, 10.19, 41.06], [-2.16, 8.77, 39.54], [-5.01, 5.92, 39.54], [0.68, 5.92, 39.54], [-2.16, 3.08, 39.54], [2.11, 7.35, 38.02], [2.11, 4.5, 38.02], [-0.74, 4.5, 38.02], [-0.74, 1.65, 38.02], [-0.74, 10.19, 38.02], [-0.74, 7.35, 38.02], [-3.59, 7.35, 38.02], [-3.59, 4.5, 38.02], [0.68, 8.77, 36.5], [-2.16, 5.92, 36.5], [3.53, 5.92, 36.5], [0.68, 3.08, 36.5], [-0.74, 1.65, 34.98], [-0.74, 10.19, 34.98], [2.11, 4.5, 34.98], [-3.59, 7.35, 34.98], [-3.59, 4.5, 34.98], [2.11, 7.35, 34.98], [-0.74, 7.35, 34.98], [-0.74, 4.5, 34.98], [-2.16, 3.08, 33.46], [0.68, 5.92, 33.46], [-5.01, 5.92, 33.46], [-2.16, 8.77, 33.46], [-3.59, 7.35, 31.94], [-3.59, 4.5, 31.94], [-0.74, 10.19, 31.94], [-0.74, 7.35, 31.94], [-0.74, 4.5, 31.94], [-0.74, 1.65, 31.94], [2.11, 7.35, 31.94], [2.11, 4.5, 31.94], [0.71, 3.06, 30.43], [3.52, 5.95, 30.41], [-2.18, 5.94, 30.45], [0.69, 8.76, 30.46], [-0.71, 7.3, 28.91], [-0.73, 4.53, 28.96], [-3.67, 4.55, 28.95], [2.1, 7.42, 28.83], [2.18, 4.43, 28.91], [-3.56, 7.32, 28.81], [-0.79, 1.73, 28.9], [-0.72, 10.16, 28.93], [-2.1, 8.75, 27.37], [-5.25, 6.02, 27.28], [0.82, 5.76, 27.39], [-2.17, 3.22, 27.43], [3.28, 5.48, 26.23], [-0.34, 7.5, 26.14], [-0.04, 2.64, 26.28], [-3.12, 5.22, 26.34]], "relaxed_positions_A": [[-0.01, 1.82, 6.86], [5.66, 5.71, 6.83], [-2.85, 5.62, 6.79], [2.84, 2.89, 7.21], [-1.5, 8.59, 8.41], [1.48, 2.89, 8.4], [-0.01, 2.95, 9.47], [-0.01, 0.01, 9.43], [2.84, 5.7, 9.51], [2.84, 4.25, 10.66], [-2.85, 7.14, 10.67], [2.85, 2.85, 11.87], [0.0, 2.85, 11.97], [5.69, 5.69, 12.08], [-4.27, 5.69, 13.23], [-1.42, 5.69, 13.23], [-2.85, 5.69, 14.38], [2.85, 2.85, 14.48], [0.0, 8.54, 14.58], [0.0, 1.42, 15.73], [0.0, 4.27, 15.73], [0.0, 0.0, 16.88], [-2.85, 5.69, 16.99], [2.85, 2.85, 17.09], [-1.42, 8.54, 18.24], [1.42, 2.85, 18.24], [0.0, 2.85, 19.39], [0.0, 0.0, 19.49], [2.85, 5.69, 19.6], [2.84, 4.27, 20.74], [-2.85, 7.13, 20.72], [2.85, 2.84, 21.87], [-0.06, 2.83, 21.97], [-5.54, 5.65, 22.13], [-4.23, 5.58, 23.39], [-1.39, 5.66, 23.39], [-2.81, 5.62, 24.6], [2.48, 2.8, 24.45], [0.18, 8.43, 24.73], [0.05, 4.97, 25.3], [-0.01, 7.51, 6.86], [-0.04, 5.71, 6.83], [2.85, 5.62, 6.79], [-2.85, 2.89, 7.21], [-1.5, 2.9, 8.41], [1.48, 8.59, 8.4], [-0.01, 8.65, 9.47], [-0.01, 5.7, 9.43], [-2.85, 5.7, 9.51], [-2.85, 4.25, 10.66], [2.85, 7.14, 10.67], [-2.85, 2.85, 11.87], [0.0, 8.54, 11.97], [0.0, 5.69, 12.08], [1.42, 5.69, 13.23], [4.27, 5.69, 13.23], [2.85, 5.69, 14.38], [2.85, 8.54, 14.48], [0.0, 2.85, 14.58], [0.0, 7.12, 15.73], [0.0, 9.96, 15.73], [0.0, 5.69, 16.88], [2.85, 5.69, 16.99], [2.85, 8.54, 17.09], [-1.42, 2.85, 18.24], [1.42, 8.54, 18.24], [0.0, 8.54, 19.39], [0.0, 5.69, 19.49], [-2.85, 5.69, 19.6], [-2.86, 4.26, 20.72], [2.83, 7.12, 20.73], [2.82, 8.54, 21.86], [-0.04, 8.49, 22.06], [-0.06, 5.73, 22.14], [1.46, 5.61, 23.16], [4.4, 5.54, 23.24], [2.93, 5.5, 24.29], [2.92, 8.17, 24.43], [-0.07, 3.22, 24.5], [0.18, 10.18, 25.54], [2.12, 7.39, 50.8], [0.69, 5.97, 48.95], [-0.72, 4.53, 50.8], [-2.15, 3.12, 48.94], [0.85, 8.65, 48.87], [-2.0, 5.8, 48.87], [3.38, 6.12, 48.88], [0.53, 3.27, 48.87], [-0.74, 1.7, 47.13], [-0.74, 10.23, 47.37], [2.11, 4.54, 47.14], [-3.58, 7.39, 47.37], [-3.58, 4.54, 47.13], [2.11, 7.38, 46.99], [-0.73, 7.38, 47.13], [-0.73, 4.53, 46.99], [-2.16, 3.11, 45.52], [0.69, 5.96, 45.52], [-5.01, 5.96, 45.7], [-2.16, 8.81, 45.7], [-3.59, 7.38, 44.09], [-3.59, 4.54, 44.09], [-0.74, 10.23, 44.09], [-0.74, 7.38, 44.09], [-0.74, 4.54, 44.09], [-0.74, 1.69, 44.09], [2.11, 7.38, 44.09], [2.11, 4.54, 44.09], [0.68, 3.11, 42.57], [3.53, 5.96, 42.57], [-2.16, 5.96, 42.57], [0.68, 8.81, 42.57], [-0.74, 7.38, 41.05], [-0.74, 4.54, 41.05], [-3.59, 4.54, 41.05], [2.11, 7.38, 41.05], [2.11, 4.54, 41.05], [-3.59, 7.38, 41.05], [-0.74, 1.69, 41.05], [-0.74, 10.23, 41.05], [-2.16, 8.81, 39.53], [-5.01, 5.96, 39.53], [0.68, 5.96, 39.53], [-2.16, 3.11, 39.53], [2.11, 7.38, 38.01], [2.11, 4.54, 38.01], [-0.74, 4.54, 38.01], [-0.74, 1.69, 38.01], [-0.74, 10.23, 38.01], [-0.74, 7.38, 38.01], [-3.59, 7.38, 38.01], [-3.59, 4.54, 38.01], [0.68, 8.81, 36.49], [-2.16, 5.96, 36.49], [3.53, 5.96, 36.49], [0.68, 3.11, 36.49], [-0.74, 1.69, 34.97], [-0.74, 10.23, 34.97], [2.11, 4.54, 34.97], [-3.59, 7.38, 34.97], [-3.59, 4.54, 34.97], [2.11, 7.38, 34.97], [-0.74, 7.38, 34.97], [-0.74, 4.54, 34.97], [-2.16, 3.11, 33.45], [0.68, 5.96, 33.45], [-5.01, 5.96, 33.45], [-2.16, 8.81, 33.45], [-3.59, 7.38, 31.93], [-3.59, 4.54, 31.93], [-0.74, 10.23, 31.93], [-0.74, 7.38, 31.93], [-0.74, 4.54, 31.93], [-0.74, 1.69, 31.93], [2.11, 7.38, 31.93], [2.11, 4.54, 31.93], [0.71, 3.09, 30.4], [3.51, 5.98, 30.37], [-2.18, 5.98, 30.43], [0.69, 8.79, 30.44], [-0.69, 7.33, 28.91], [-0.73, 4.57, 28.95], [-3.66, 4.58, 28.97], [2.09, 7.46, 28.81], [2.19, 4.44, 28.89], [-3.56, 7.36, 28.78], [-0.79, 1.76, 28.9], [-0.7, 10.2, 28.91], [-2.07, 8.8, 27.33], [-5.24, 6.08, 27.24], [0.84, 5.77, 27.35], [-2.16, 3.26, 27.41], [3.23, 5.44, 26.22], [-0.31, 7.54, 26.18], [-0.06, 2.68, 26.3], [-3.12, 5.23, 26.34]], "largest_force_eV_per_A": 0.034}, "notes_on_the_results": {"warnings": ["The slab of BaCu₂O₂ carries a field, by which its levels are put 0.33 eV lower at the interface than in its middle. The values are less sure for that.", "BaCu₂O₂'s bare levels, and so the dipole, are those of its partly filled plane, and may be far from a real surface's. So may the line-up, where the crystals hardly bond.", "The slab of LiAlGe carries a field, by which its levels are put 0.15 eV higher at the interface than in its middle. The values are less sure for that.", "Alone, the slab of LiAlGe has states deep in its gap, as a face that isn't fully reconstructed does. Its bare levels, the dipole and the work may therefore be far from a real surface's, and so may the line-up where the crystals hardly bond.", "In r²SCAN's narrower gaps the two crystals' bands overlap, so charge that passes between them may make the offsets too small.", "The joined cell has rearranged, moving an atom of Li in LiAlGe by 2.4 Å, and another search could end elsewhere.", "The crystals have begun to react or mix, and the values include that. These atoms have lost at least half of their shortest bonds to their own crystal, and are bonded to the other: 1 Li of LiAlGe (from Al to O).", "Alone, the slab of BaCu₂O₂ has rearranged, moving an atom of Cu by 1.2 Å. Its bare levels are that slab's, and the work is measured against it.", "Alone, the slab of LiAlGe has rearranged, moving an atom of Li by 2.2 Å. Its bare levels are that slab's, and the work is measured against it."]}, "run_times": ["structure search with the learned potential PET-MAD and D3 (176 atoms): 424 s on 16 vCPUs (AMD EPYC).", "r²SCAN+rVV10 potentials and edges of a bulk crystal in our DFT code, 2 runs (3 to 10 atoms): 5 to 6 s each on 16 vCPUs (AMD EPYC).", "HSE06 band edges of a bulk crystal in our DFT code, 2 runs (3 to 10 atoms): 5 to 7 s each on 16 vCPUs (AMD EPYC).", "r²SCAN+rVV10 relaxation of a slab in our DFT code, 3 runs (80 to 176 atoms): 76 to 583 s each on 16 vCPUs (Intel Xeon).", "r²SCAN+rVV10 single point of a slab in our DFT code, 3 runs (80 to 176 atoms): 106 to 1,415 s each on 16 vCPUs (Intel Xeon)."]}